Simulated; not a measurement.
{"property": "nucleation of a metal on a surface: a small cluster, flat against heaped", "metal": "Cu", "atoms": 5, "substrate": "Si(100)-(2×1), with one OH and one H on each dimer, and every OH on the same side of the row", "series": ["Cu clusters on Si(100)-(2×1), with one OH and one H on each dimer, and every OH on the same side of the row, by the number of atoms", "Clusters of 5 atoms on Si(100)-(2×1), with one OH and one H on each dimer, and every OH on the same side of the row, by the metal", "Clusters of 5 Cu atoms, by the substrate"], "slab": "The slab was cut from the bulk crystal, with 7 atomic layers and an H-capped back. The lowest 2 layers and their H are held. Its cell has 84 atoms.", "method": "Plane-wave PAW DFT, with a dipole correction, a 2×2 k-mesh shifted off Γ and 0.03 eV of Gaussian smearing, from which the energies are extrapolated to none. r²SCAN+rVV10 (cutoff 570 eV) chose the structures. PBEsol (510 eV) and rev-vdW-DF2 (510 eV) relaxed those again wherever they give a value, with no wider search. All are on r²SCAN+rVV10's lattice. In the DFT code each final energy had a search for lower electronic states with collinear spins, which doesn't try every magnetic order. There is no spin–orbit, zero-point or thermal term, and no vibrations were calculated. The free atom is in each method's lowest state, which needn't be the real atom's.", "search": "The learned potentials PET-MAD-S v1.6.0 and PET-OMat-S v1.0.0 (with D3) and a third one relaxed 550 random, grown and altered starts, some of them as deep as the lone adatom, and any that split or came within 4.3 Å of its periodic image was dropped. r²SCAN+rVV10 at 450 eV on a 1×1 k-mesh shifted off Γ began to relax 32 of their low structures, and went on with 11, of which 5 had the full settings. A potential also chose some of the relaxations' steps, but every structure here ends on DFT's own forces (at most 0.06 eV/Å, or 0.08 in the other relaxed methods).", "definitions": "A cluster is heaped if an atom sits on top of others, or stands over 1.2 Å above one and clearly further from the slab, so an upright one counts. Any other is called flat, and can be tilted, puckered or even three-dimensional. Either may be a saddle. One under which a bond of the slab has parted counts apart, as reacted. Reactions, alloying and defects weren't searched for. But for their difference, the energies are of the lower of flat and heaped, and a positive binding is a gain.", "known_errors": "This method missed our own marks against measurements. In r²SCAN+rVV10, dimers' binding on metals had a median error of 47% (0.09 eV; always guessing the measured median gives 34%), too strong in 6 of 14, with the right sign in 10 of 11 changes over 0.1 eV. Lone atoms' binding, nearly all on metals, had a median error of 26% (0.53 eV; always guessing the measured median gives 15%), too strong in 21 of 26, with the right sign in 48 of 62 changes over 0.1 eV. Whether the flat cluster of six is the lower gave the observed wetting in 50 of 59 pairs, and wrongly said 'wets' in 9 and 'does not wet' in 0, while guessing that metals alone are wetted gets 50. No nitride, silica or passivated face was among these. A search of twice the effort from another seed, on 25 random pairs of this sort, ended over 0.1 eV lower for 8 of 129 structures and as much higher for 1 (by at most 1.2 eV, or 11% of that one's binding against free atoms). It found 6 forms that the first hadn't, and missed 3. With a denser mesh (and a metal one layer thicker) or a wider sheet, the binding per atom of 12 clusters of four against free atoms moved by at most 0.09 eV (2%). Heaped less flat moved by at most 0.11 eV (10% of its mean size), but for one case whose new search missed the lowest heap, by 2.0 eV.", "doubts": ["Some of these results are doubtful; see the notes after them."], "note": "Its flat form's atoms differ in height by 1.6 Å, so that form isn't a level layer.", "energies_eV": {"heaped less flat, for the whole cluster (positive if flat is lower)": {"r²SCAN+rVV10": -0.4, "PBEsol": -0.25, "rev-vdW-DF2": -0.3}, "binding per atom, against lone adatoms": {"r²SCAN+rVV10": 0.56, "PBEsol": 0.37, "rev-vdW-DF2": 0.63}, "binding of the last atom, against a lone adatom": {"r²SCAN+rVV10": 0.77, "PBEsol": 0.49, "rev-vdW-DF2": 0.74}, "energy per atom over the bulk metal": {"r²SCAN+rVV10": 1.24, "PBEsol": 1.07, "rev-vdW-DF2": 1.14}, "binding per atom, against free atoms": {"r²SCAN+rVV10": 2.89, "PBEsol": 3.01, "rev-vdW-DF2": 2.46}, "binding against two clusters, of 3 and 2 atoms": {"r²SCAN+rVV10": 1.23, "PBEsol": 1.08, "rev-vdW-DF2": 1.07}}, "agreement_on_the_sign": {"heaped less flat, for the whole cluster (positive if flat is lower)": "all 3 methods agree", "binding per atom, against lone adatoms": "all 3 methods agree"}, "reacted_over_the_lowest_intact_in_r²SCAN+rVV10_eV": -1.39, "structures_in_r²SCAN+rVV10": {"surface_cell_ang": [[10.87, 0.0], [0.0, 10.87]], "flat": {"shape": "planar", "raised_atoms": 0, "distances_between_neighbours_ang": [2.32, 2.35, 2.43, 2.44, 2.44, 2.48], "each_atom's_nearest_in_the_slab_ang": ["O 2.18, Si 2.42", "H 1.70, Si 2.29", "Si 2.31, Si 2.35, Si 2.40", "Si 2.39, Si 2.42, Si 2.48", "Si 2.39, Si 2.43, Si 2.44"], "heights_over_the_clean_slab's_highest_atom_but_H_ang": [-1.24, -0.55, -2.15, -1.46, -2.03], "largest_move_of_a_slab_atom_but_H_ang": 0.88, "bader_charge_e": -0.22, "atoms'_Hirshfeld_moments_muB": [0.1, 0.1, 0.0, 0.1, 0.0], "moment_of_the_cell_muB": 1.0, "highest_filled_and_lowest_empty_level_on_the_mesh_from_the_vacuum_eV": [-4.05, -3.92], "binding_within_the_cluster_lifted_off_and_frozen_eV": 8.05, "binding_of_that_frozen_cluster_to_the_slab_eV": 6.02, "distance_to_its_periodic_image_ang": 7.6, "atoms_from_its_middle_ang": ["Cu -2.16 -2.14 0.24", "Cu -1.20 0.04 0.93", "Cu -0.09 -1.24 -0.66", "Cu 0.91 0.87 0.03", "Cu 2.53 2.47 -0.54"], "nearest_slab_atoms_ang": ["H -2.44 1.04 1.49", "O -2.30 -4.10 1.17", "Si -2.76 1.39 -0.03", "Si 1.45 -2.77 0.14", "Si -0.51 -3.47 -1.29", "Si -0.78 2.16 -1.07", "Si 3.38 3.37 -2.60", "Si 2.22 -0.81 -1.12", "Si -3.41 -0.60 -1.15", "Si 1.94 4.74 -1.19", "Si 4.80 1.95 -1.27", "Si 0.68 0.69 -2.43", "Si -2.00 -2.00 -2.53", "Si 4.00 0.16 0.08", "H 0.65 -1.84 1.99", "H 3.04 0.99 1.89", "H -3.05 -4.44 1.67", "H -4.78 -2.07 1.40", "Si 0.05 4.04 0.11", "Si -1.66 -5.09 -0.07", "O 1.23 -2.59 1.76", "Si -5.19 -1.60 0.03", "H 0.40 3.77 1.53", "O 3.86 0.50 1.70", "Si -0.66 -0.64 -3.92"]}, "heaped": {"shape": "three-dimensional", "raised_atoms": 2, "distances_between_neighbours_ang": [2.29, 2.34, 2.38, 2.4, 2.42, 2.46, 2.47, 2.48], "each_atom's_nearest_in_the_slab_ang": ["Si 2.36, Si 2.39, Si 2.40, H 2.66", "Si 2.28, Si 2.30, Si 2.38", "H 1.65, Si 2.31, Si 2.47", "O 2.06", "H 1.67, Si 2.44"], "heights_over_the_clean_slab's_highest_atom_but_H_ang": [-1.73, -1.9, -0.41, 0.21, -0.05], "largest_move_of_a_slab_atom_but_H_ang": 0.49, "bader_charge_e": 0.05, "atoms'_Hirshfeld_moments_muB": [0.0, 0.0, 0.0, 0.0, 0.0], "moment_of_the_cell_muB": 0.0, "work_function_eV": 3.48, "binding_within_the_cluster_lifted_off_and_frozen_eV": 8.86, "binding_of_that_frozen_cluster_to_the_slab_eV": 5.61, "distance_to_its_periodic_image_ang": 7.6, "atoms_from_its_middle_ang": ["Cu -1.40 -1.73 -0.95", "Cu 0.42 -0.07 -1.12", "Cu 0.40 1.91 0.37", "Cu 1.52 -0.05 0.98", "Cu -0.94 -0.07 0.73"], "nearest_slab_atoms_ang": ["H 0.68 3.51 0.69", "H -2.31 0.86 0.85", "O 3.56 0.22 0.83", "Si 0.81 0.45 -3.30", "Si 2.34 -1.01 -1.96", "Si 0.27 3.89 -0.82", "Si -0.42 -3.65 -1.91", "Si -0.63 1.94 -1.88", "Si -3.36 -0.77 -1.95", "Si -1.88 -2.22 -3.25", "H 0.32 -2.15 1.04", "Si -2.53 1.06 -0.73", "O 1.22 -2.53 0.93", "H 3.94 1.00 1.26", "Si 1.46 -2.83 -0.71", "Si 4.12 -0.08 -0.77", "H -1.69 -4.27 1.17"]}, "reacted": {"shape": "three-dimensional", "distances_between_neighbours_ang": [2.45, 2.45, 2.46, 2.48, 2.48, 2.61, 2.62], "each_atom's_nearest_in_the_slab_ang": ["Si 2.39, Si 2.39, Si 2.42, Si 2.52, Si 2.56, Si 2.67", "Si 2.30, Si 2.44, Si 2.48", "Si 2.39, Si 2.41, Si 2.42, Si 2.51, Si 2.54, Si 2.73", "Si 2.31, Si 2.41, Si 2.53, Si 2.53", "Si 2.32, Si 2.38, Si 2.58, Si 2.60"], "heights_over_the_clean_slab's_highest_atom_but_H_ang": [-2.81, -1.48, -2.76, -2.54, -2.49], "slab_bonds_parted": {"Si–Si": 4}, "largest_move_of_a_slab_atom_but_H_ang": 2.66, "bader_charge_e": -0.28, "atoms'_Hirshfeld_moments_muB": [0.1, 0.1, 0.1, 0.1, 0.1], "moment_of_the_cell_muB": 1.0, "highest_filled_and_lowest_empty_level_on_the_mesh_from_the_vacuum_eV": [-4.35, -4.13], "distance_to_its_periodic_image_ang": 6.8, "atoms_from_its_middle_ang": ["Cu 0.61 2.18 -0.39", "Cu -0.36 0.36 0.94", "Cu -2.21 -0.62 -0.34", "Cu 0.11 -1.82 -0.13", "Cu 1.85 -0.10 -0.08"], "nearest_slab_atoms_ang": ["Si 0.96 -0.91 2.32", "Si 0.54 -3.14 1.72", "Si 3.21 -0.61 1.74", "Si 3.55 1.55 -0.38", "Si -3.13 -2.38 -1.67", "Si 2.38 3.13 -1.70", "Si -0.29 0.26 -1.50", "Si -1.54 -3.57 -0.36", "Si 0.92 4.58 -0.36", "Si -4.61 -0.94 -0.33", "Si -1.92 1.87 -0.28", "Si -0.93 3.70 0.90", "Si 2.18 -2.20 -1.54", "Si -3.77 0.93 0.94", "Si 0.91 1.77 -3.02", "Si -1.78 -0.93 -3.02", "H -3.43 0.60 2.36", "H -0.59 3.40 2.32"]}}, "lone_adatom": {"binding_against_the_free_atom_eV": {"r²SCAN+rVV10": 2.33, "PBEsol": 2.64, "rev-vdW-DF2": 1.83}, "in_r²SCAN+rVV10": {"each_atom's_nearest_in_the_slab_ang": ["Si 2.37, Si 2.37, Si 2.40, Si 2.40, Si 2.41, Si 2.51"], "heights_over_the_clean_slab's_highest_atom_but_H_ang": [-3.03], "largest_move_of_a_slab_atom_but_H_ang": 0.09, "bader_charge_e": -0.01, "atoms'_Hirshfeld_moments_muB": [0.0], "moment_of_the_cell_muB": 0.0, "work_function_eV": 3.44}}, "free_atom's_unpaired_electrons": {"r²SCAN+rVV10": 1.0, "PBEsol": 1.0, "rev-vdW-DF2": 1.0, "HSE06+D3(BJ)": 1.0}, "bulk_metal_cohesive_energy_eV": {"r²SCAN+rVV10": 4.14, "PBEsol": 4.08, "rev-vdW-DF2": 3.6}, "clean_slab_in_r²SCAN+rVV10": {"band_edges_from_the_vacuum_on_a_2x2_mesh_through_Gamma_eV": [-4.86, -3.55]}, "other_runs": "Those of the lone adatom, the clean slab and the other references are in this pair's record of two atoms, and each smaller cluster's in its own.", "notes_on_the_results": {"doubts": ["The lone adatom lies 3.0 Å below the slab's highest atom but H, and so in the surface or a hollow of it.", "An atom of the flat cluster of 4 lies 1.8 Å below the slab's highest atom but H, and so in the surface or a hollow of it.", "Under the heaped cluster of 4, a slab atom over 4.5 Å away moved by 1.7 Å, so its energy may include a change of the surface itself.", "An atom of the heaped cluster of 4 lies 2.3 Å below the slab's highest atom but H, and so in the surface or a hollow of it.", "An atom of the flat cluster lies 2.1 Å below the slab's highest atom but H, and so in the surface or a hollow of it.", "An atom of the heaped cluster lies 1.9 Å below the slab's highest atom but H, and so in the surface or a hollow of it.", "In r²SCAN+rVV10 the lone adatom has sunk into the surface, while 3 of the 5 atoms of the cluster that the energies use lie over 1.5 Å higher. So its bindings against lone adatoms include the cost of bringing those up, and don't say how atoms bind when they meet on top of the surface.", "With 3, 4 and 5 Cu a reacted structure lies lower in r²SCAN+rVV10, so the intact ones that the energies use are only metastable."]}, "run_times": ["relaxations with a learned potential, and not DFT, 5 runs (89 atoms): 1 to 38 s each on one shared H100.", "search for a cluster's structures on the learned potential PET-MAD-S v1.6.0 (89 atoms): 1,168 s on 8 vCPUs (AMD EPYC).", "search for a cluster's structures on the learned potential PET-OMat-S v1.0.0 (89 atoms): 711 s on 8 vCPUs (AMD EPYC).", "r²SCAN+rVV10 points of a first look at a cluster, in the DFT code, 13 runs (89 atoms): 68 to 232 s each on 8 vCPUs (AMD EPYC, AMD EPYC 9755, Intel Xeon).", "r²SCAN+rVV10 points of a first look at a cluster (first steps chosen on PET-OMat-S v1.0.0, corrected to them), in the DFT code, 9 runs (89 atoms): 67 to 305 s each on 8 vCPUs (AMD EPYC, Intel Xeon).", "r²SCAN+rVV10 points of a first look at a cluster (first steps chosen on PET-MAD-S v1.6.0, corrected to them), in the DFT code, 10 runs (89 atoms): 83 to 361 s each on 8 vCPUs (AMD EPYC, AMD EPYC 9755, Intel Xeon).", "r²SCAN+rVV10 points that relax a cluster (first steps chosen on PET-OMat-S v1.0.0, corrected to them), in the DFT code, 4 runs (89 atoms): 73 to 595 s each on 8 vCPUs (AMD EPYC, AMD EPYC 9755, Intel Xeon).", "r²SCAN+rVV10 points that relax a cluster, in the DFT code, 3 runs (89 atoms): 130 to 288 s each on 8 vCPUs (AMD EPYC, Intel Xeon).", "r²SCAN+rVV10 points that relax a cluster (first steps chosen on PET-MAD-S v1.6.0, corrected to them), in the DFT code, 4 runs (89 atoms): 43 to 123 s each on 8 vCPUs (AMD EPYC, Intel Xeon).", "r²SCAN+rVV10 points that relax a cluster, with the search for lower states (first steps chosen on PET-OMat-S v1.0.0, corrected to them), in the DFT code, 2 runs (89 atoms): 528 to 1,143 s each on 16 vCPUs (AMD EPYC 9755, Intel Xeon).", "r²SCAN+rVV10 points that relax a cluster, with the search for lower states (first steps chosen on PET-MAD-S v1.6.0, corrected to them), in the DFT code, 3 runs (89 atoms): 342 to 597 s each on 16 vCPUs (AMD EPYC, Intel Xeon).", "search for a cluster's structures at the lone adatom's depth, on the learned potential PET-MAD-S v1.6.0 (89 atoms): 255 s on 16 vCPUs (AMD EPYC).", "search for a cluster's structures at the lone adatom's depth, on the learned potential PET-OMat-S v1.0.0 (89 atoms): 206 s on 16 vCPUs (Intel Xeon).", "PBEsol points that relax a cluster, with the search for lower states (first steps chosen on PET-OMat-S v1.0.0, corrected to them), in the DFT code (89 atoms): 432 s on 16 vCPUs (Intel Xeon).", "rev-vdW-DF2 points that relax a cluster, with the search for lower states (first steps chosen on PET-OMat-S v1.0.0, corrected to them), in the DFT code (89 atoms): 478 s on 16 vCPUs (Intel Xeon).", "r²SCAN+rVV10 single points of a cluster lifted off its slab, with the search for lower states, in the DFT code, 2 runs (5 atoms): 91 to 118 s each on 8 vCPUs (AMD EPYC, AMD EPYC 9755).", "PBEsol points that relax a cluster, with the search for lower states (first steps chosen on PET-MAD-S v1.6.0, corrected to them), in the DFT code (89 atoms): 338 s on 16 vCPUs (Intel Xeon).", "rev-vdW-DF2 points that relax a cluster, with the search for lower states (first steps chosen on PET-MAD-S v1.6.0, corrected to them), in the DFT code (89 atoms): 402 s on 16 vCPUs (Intel Xeon)."]}